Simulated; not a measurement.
{"formula": "Lu3BiSn4O14", "space_group": "R-3m", "property": "effective masses", "method": {"name": "r²SCAN without spin–orbit coupling or phonons, as the bare bands' conductivity masses, averaged over each edge's carriers at 300 K", "program": "The DFT code and BoltzTraP2 26.3.1", "known_error": "In our tests against HSE06 with spin–orbit coupling, r²SCAN's mean masses were 8% off for the electrons of 12 semiconductors and 13% off for the holes of nine, which were mostly too light."}, "notes": ["A carrier's mass is the harmonic mean over directions.", "The distance to the next band is the least at one k-point, among the states within 0.1 eV of the edge.", "Spin–orbit coupling on its heavy atoms can change the masses markedly.", "r²SCAN puts lutetium's filled 4f level too high, so it may form the valence top here or mix into it, where a real crystal's doesn't.", "Coordinates of k are in the reciprocal axes of the conventional cell."], "caution": "Some of these results are doubtful; see the notes after them.", "values": {"electron_mass_mₑ": 0.51, "electron_masses_by_direction_mₑ": {"in the ab plane": 0.58, "along c": 0.41}, "electron_density_of_states_mass_mₑ": 0.5, "effective_density_of_conduction_states_at_300_K_per_cm3": 8.8e+18, "conduction_bottom_at": "Γ", "distance_to_the_next_conduction_band_eV": 1.63, "hole_mass_mₑ": 2.4, "hole_masses_by_direction_mₑ": {"in the ab plane": 7.6, "along c": 1.0}, "hole_density_of_states_mass_mₑ": 7.6, "effective_density_of_valence_states_at_300_K_per_cm3": 5.2e+20, "valence_top_at": "zone-boundary point k = (0, 0, 1.5)", "distance_to_the_next_valence_band_eV": 0.23}, "structure": {"cell": {"a": 7.355, "c": 17.91}, "sites": [["Lu", "9d", 0.5, 0, 0.5], ["Bi", "3a", 0, 0, 0], ["Sn", "3b", 0, 0, 0.5], ["Sn", "9e", 0.5, 0, 0], ["O", "6c", 0, 0, 0.1311], ["O", "18h", 0.1393, 0.8607, 0.6983], ["O", "18h", 0.1417, 0.8583, 0.4461]], "relaxed_in": "r²SCAN", "starting_structure": "a guess, made by putting other elements into another crystal's structure, and relaxing or resizing it with learned potentials"}, "ground_state": {"method": "r²SCAN", "program": "dft", "energy_above_hull_meV_per_atom": 7, "magnetic_order": "none"}, "notes_on_the_results": {"notes": ["HSE06 puts the valence top near k = (0.16, 0.16, 1.5), so the holes' masses may differ from these.", "The remaining notes are on the crystal's structure and ground state.", "Without spin–orbit coupling, a wide gap in r²SCAN of an oxide of Bi is typically within about 10% of the measured edge of absorption."]}, "run_times": {"this_property": ["r²SCAN single point with band energies, 5 runs (22 atoms, 50 k-points): from 9 s (bands at 32 k-points) to 53 s (bands at 320 k-points) on 16 vCPUs (Intel Xeon), summing to 2.7 min.", "r²SCAN single point with band energies (22 atoms, 50 k-points, bands at 22 k-points): 11 s on 4 vCPUs (Intel Xeon).", "BoltzTraP2, band interpolation and Boltzmann transport (22 atoms, 4 bands, 464 irreducible k-points): 12 s on 4 vCPUs (Intel Xeon).", "Together these used 44 vCPU-minutes."]}}